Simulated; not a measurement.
{"reaction": "WOF4 + GeH3 → WOF3 + GeH3F", "what": "Abstraction in the gas: GeH3 takes F from W.", "about": "One reaction of two uncharged molecules in the gas. The first is a precursor for atomic layer or chemical vapour deposition, a fragment of one or the product of its earlier exchanges, and the other a co-reactant, etchant, by-product or radical that it may meet. Such reactions run where doses overlap, and are only analogues of those on a surface. The reaction was listed by rule, so the same pair may react faster in another way, and its molecules may never have been made. Each is taken as a monomer, though some, such as BH3 and many of Al's, dimerise. Formulas show which atoms are joined, and no multiple bonds.", "method": {"program": "PySCF 2.15.1, in Gaussian basis sets with density fitting. Elements beyond Kr have scalar-relativistic core potentials, and lighter ones no relativity.", "search": "The learned potential OrbMol-v2 searched each molecule's shapes, conformers and spins. It sought the path from random guesses with the bonds half made, and by drawing the free molecules together, and followed each saddle down on both sides. Isomers of one complex are taken to interconvert freely.", "structures": "The lowest few forms of each molecule and the lowest path's saddles were relaxed in ωB97X-D3(BJ), in def2-TZVP with def2-SVP on C and H. So were that path's intermediates, and the reactants' complex and the deepest one where the potential binds them by over 34 kJ/mol, in one whole spin. That functional also gave the harmonic vibrations (by finite differences), the dipoles, the Mayer bond orders and the Hirshfeld charges, whose free atoms are spherical, spin-restricted Hartree–Fock ones.", "energies": "Single points on those structures in def2-TZVPD, with no counterpoise correction. ωB97M-V is the main method, and each molecule has the spin that is lowest in it. Open shells are unrestricted, and so is a singlet saddle, pair's complex or molecule with a partly filled d shell, where ωB97X-D3(BJ) finds that lower. Those states were tested for stability only in that functional, from which the others start. The d⁰ molecules of Cr, Ru and Os were tested too, unless a doubt says otherwise, but are taken as open shells only where all four functionals prefer that by 8 kJ/mol or more, since exact exchange favours it. Other singlet molecules are restricted and untested. r²SCAN has no exact exchange, and usually puts barriers too low. Spin–orbit coupling is left out, but for the levels of free O, OH and halogen atoms, which are from separate first-order PBE0 runs in our DFT code.", "CCSD(T)": "On restricted Hartree–Fock orbitals with a frozen core, in def2-TZVPP, plus MP2's change on going to def2-QZVPP. It isn't extrapolated to a complete basis. Transition metals' outer s and p shells, and the d shells of Ga to Br and In to I, are correlated in these valence bases with no counterpoise correction, which overbinds their saddles and complexes (by up to 26 kJ/mol, or 39%, in a few tests in MP2).", "thermal_terms": "Ideal gases at 1 bar, of rigid rotors with unscaled harmonic vibrations, each in one conformer. The entropy of modes under about 100 cm⁻¹ is damped by Grimme's formula. All the methods share these terms.", "rates": "Transition-state theory from the free reactants over each saddle, with Eckart's tunnelling. That is in series with their meeting, as hard spheres 5 Å across, and with the products' parting, by detailed balance with such a meeting (or for a single product, with its falling apart at kT/h). They're forward rates, in the limit of high pressure, with any complex in a steady state. An error of 10 kJ/mol changes one eightfold at 300 °C. The shared entropies' error can be tenfold too, and isn't in the spread."}, "known_errors": ["Against measurements on small molecules, ωB97M-V missed three of our five marks. Its reaction enthalpies are off by 7 kJ/mol on average (8%) in 27 cases with no transition metal, which passed, and by 20 (24%) in 14 with one, which missed. Its 16 rates of abstraction are off threefold on average, which passed. Its 12 other rates are off twentyfold, and their changes between like cases by 106%, which missed. The worst are its only two of transition metals: Ti(NMe2)4 with NH3 is ten million times too slow, for no known reason, and Fe(CO)4 with H2, which changes spin, 20,000 times too fast. Its 20 activation energies are off by 7 kJ/mol (42%), which missed. In that order CCSD(T), which lacks that Ti case, is off by 6%, 16%, elevenfold, eightfold and 21%. Four more cases have no calculated rate. Nearly all the rates are of silanes and germanes, and none is of Mo, W, Ru, Rh or Ir, nor of an exchange between centres, a silylation, an addition to an oxo or a transfer of O.", "In 47 random cases with a rate, most of them small, a separate search from other random starts gave one over ten times higher in 1 (2%), by 300,000 times, and over ten times lower in 2.", "DFT refines only the potential's lowest saddle for a stage, unless that fails. "], "molecules": {"WOF4": {"spin": "singlet", "reacting_bonds": ["W–F 1.85 Å, order 1.02"], "charges_e": ["W +1.01"], "dipole_D": 0.39, "symmetry_number": 4}, "GeH3": {"spin": "doublet", "dipole_D": 0.02, "symmetry_number": 3}, "WOF3": {"spin": "doublet", "charges_e": ["W +0.91"], "dipole_D": 0.62, "symmetry_number": 1}, "GeH3F": {"spin": "singlet", "reacting_bonds": ["Ge–F 1.75 Å, order 0.92"], "charges_e": ["Ge +0.41"], "dipole_D": 2.18, "symmetry_number": 3}}, "reaction_enthalpy_at_298_K_kJ_mol": {"ωB97M-V": 1.4, "PW6B95-D3(BJ)": 4.3, "PBE0-D3(BJ)": 11.2, "r²SCAN-D4": 34.7, "CCSD(T)": 10.1, "range": "33.3 kJ/mol, 270% of their mean size", "signs": "too near zero to tell"}, "of_which_zero_point_kJ_mol": 4.0, "reaction_entropy_at_298_K_J_mol_K": 32.1, "ωB97M-V_reaction_free_energy_at_1_bar_kJ_mol": {"100 °C": -10.3, "200 °C": -12.9, "300 °C": -15.5, "400 °C": -17.9}, "paths": [{"whole_spin": "doublet", "tries": 264, "path": "The lowest found. A lower one may exist.", "stages": [{"saddle_between": "the reactants' complex and the products' complex, by descents in DFT", "imaginary_mode_cm-1": "598i", "enthalpy_over_the_free_reactants_at_298_K_kJ_mol": {"ωB97M-V": 26.2, "PW6B95-D3(BJ)": 0.7, "PBE0-D3(BJ)": 7.0, "r²SCAN-D4": 3.6, "CCSD(T)": 36.6, "range": "35.9 kJ/mol, 242% of their mean size", "signs": "too near zero to tell"}, "of_which_zero_point_kJ_mol": 1.5, "entropy_at_298_K_J_mol_K": -128.3, "parting": ["W–F 1.89 Å, order 0.85"], "forming": ["Ge–F 2.63 Å, order 0.10"], "other_bonds_between_the_two": ["W–Ge 3.75 Å, order 0.25"], "charge_on_the_first_reactants_atoms_e": -0.15, "spin_on_them": 0.4, "structure_Å": "W 0.00 0.00 0.00; F 0.04 -1.71 -0.81; F -0.22 1.84 -0.23; F -1.84 -0.18 -0.36; F 1.72 0.27 -0.68; O 0.17 -0.27 1.64; Ge -2.35 -2.44 -1.60; H -3.77 -2.30 -1.04; H -1.81 -3.87 -1.53; H -2.16 -1.77 -2.96"}], "lowest_complexes_found": [{"what": "the products' complex", "enthalpy_over_the_free_reactants_at_298_K_kJ_mol": {"ωB97M-V": -87.5, "PW6B95-D3(BJ)": -79.6, "PBE0-D3(BJ)": -66.1, "r²SCAN-D4": -40.0, "range": "47.5 kJ/mol, 70% of their mean size", "signs": "agree"}, "entropy_at_298_K_J_mol_K": -125.3, "parting": ["W–F 2.16 Å, order 0.30"], "forming": ["Ge–F 1.83 Å, order 0.64"], "charge_on_the_first_reactants_atoms_e": -0.39, "spin_on_them": 0.99}, {"what": "the reactants' complex", "enthalpy_over_the_free_reactants_at_298_K_kJ_mol": {"ωB97M-V": -15.7, "PW6B95-D3(BJ)": -22.8, "PBE0-D3(BJ)": -21.5, "r²SCAN-D4": -22.1, "range": "7.1 kJ/mol, 35% of their mean size", "signs": "agree"}, "entropy_at_298_K_J_mol_K": -132.0, "parting": ["W–F 1.86 Å, order 1.00"], "forming": ["Ge–F 3.23 Å, order 0.00"], "other_bonds_between_the_two": ["W–Ge 3.15 Å, order 0.24"], "charge_on_the_first_reactants_atoms_e": -0.15, "spin_on_them": 0.25}]}], "rates": {"°C": [100, 200, 300, 400], "log10_rate_constant_cm3_per_molecule_and_s": {"ωB97M-V": [-16.8, -15.9, -15.4, -14.9], "PW6B95-D3(BJ)": [-13.3, -13.2, -13.1, -13.0], "PBE0-D3(BJ)": [-14.2, -13.9, -13.7, -13.5], "r²SCAN-D4": [-13.8, -13.5, -13.3, -13.2], "CCSD(T)": [-18.2, -17.1, -16.3, -15.7], "range": [4.9, 3.9, 3.2, 2.7]}, "ωB97M-V_log10_chance_per_collision": [-7.2, -6.4, -5.9, -5.5], "ωB97M-V_limited_at_300_°C_by": "a saddle", "ωB97M-V_tunnelling_factor_at_the_highest_saddle": [1.3, 1.2, 1.1, 1.1]}, "doubts": ["An open 5d shell has strong spin–orbit coupling, which is left out, and can move these energies by tens of kJ/mol."], "run_times": ["search over shapes, conformers and spins, with the learned potential OrbMol-v2, 4 runs (4 to 6 atoms): 11 to 24 s each on 4 vCPUs (AMD EPYC, Intel Xeon).", "ωB97X-D3(BJ) relaxations and vibrations, and single points in four functionals, in PySCF (6 atoms): 185 s on 8 vCPUs (AMD EPYC).", "ωB97X-D3(BJ) relaxations and vibrations, and single points in four functionals, in PySCF, 2 runs (4 to 5 atoms): 32 to 65 s each on 4 vCPUs (AMD EPYC, Intel Xeon).", "ωB97X-D3(BJ) relaxations and vibrations, and single points in four functionals, in PySCF (5 atoms): 508 s on 16 vCPUs (AMD EPYC).", "search for a reaction's path, with the learned potential OrbMol-v2, 2 runs (10 atoms): 230 to 370 s each on 16 vCPUs (AMD EPYC).", "ωB97X-D3(BJ) saddle search and vibrations, and single points in four functionals, in PySCF (10 atoms): 2,959 s on 8 vCPUs (AMD EPYC).", "ωB97X-D3(BJ) relaxation of a complex, its vibrations, and single points in four functionals, in PySCF, 2 runs (10 atoms): 1,389 to 1,665 s each on 8 vCPUs (AMD EPYC, Intel Xeon).", "CCSD(T) in a triple-zeta basis, and MP2 in that and a quadruple-zeta one, in PySCF (10 atoms): 15,708 s on 32 vCPUs (AMD EPYC).", "CCSD(T) in a triple-zeta basis, and MP2 in that and a quadruple-zeta one, in PySCF, 2 runs (5 to 6 atoms): 486 to 1,040 s each on 8 vCPUs (AMD EPYC).", "CCSD(T) in a triple-zeta basis, and MP2 in that and a quadruple-zeta one, in PySCF, 2 runs (4 to 5 atoms): 47 to 65 s each on 4 vCPUs (AMD EPYC, Intel Xeon)."]}